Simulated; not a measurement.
{"formula": "RaSiH6", "space_group": "R-3m", "property": "band gap", "method": {"name": "HSE06, without phonons or spin–orbit coupling, but for the values that name the coupling", "program": "dft", "known_error": "In our tests on 150 semiconductors to which it gave 1 to 4 eV, HSE06 missed the measured gap by 0.3 eV on average, and was up to about 1 eV too narrow in ionic ones."}, "notes": ["The change that spin–orbit coupling makes to the gap is from HSE06 made self-consistent with it.", "Coordinates of k are in the reciprocal axes of the conventional cell.", "The remaining notes are on the crystal's structure and ground state.", "Nearly all the compounds of Ra from which the hull is built are copies of like elements' compounds, so a missing competing phase is likelier than usual."], "values": {"band_gap_eV": 2.76, "gap_type": "indirect", "valence_top_at": "zone-boundary point k = (0.5, 0, 0.5)", "conduction_bottom_at": "Γ", "least_direct_gap_eV": 3.84, "least_direct_gap_at": "Γ", "band_gap_with_spin_orbit_eV": 2.76, "least_direct_gap_with_spin_orbit_eV": 3.83}, "structure": {"cell": {"a": 7.004, "c": 6.771}, "sites": [["Ra", "3a", 0, 0, 0], ["Si", "3b", 0, 0, 0.5], ["H", "18h", 0.1055, 0.8945, 0.6405]], "relaxed_in": "r²SCAN", "starting_structure": "a guess, made by putting other elements into another crystal's structure, with its cell estimated from like compounds, by learned potentials and a fit to DFT's volumes"}, "ground_state": {"method": "r²SCAN", "program": "dft", "energy_above_hull_meV_per_atom": 0, "band_gap_eV": 2.27, "band_gap_with_spin_orbit_eV": 2.28, "magnetic_order": "none"}, "run_times": {"this_property": ["HSE06 single point with band energies, 2 runs (8 atoms, bands at 1 k-point): 5 s (5×5×5 k-mesh) and 9 s (54 k-points) on 16 vCPUs.", "HSE06+SOC single point with band energies (8 atoms, 54 k-points, bands at 1 k-point): 93 s on 16 vCPUs (AMD EPYC).", "Together these used 29 vCPU-minutes."]}}